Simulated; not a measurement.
{"formula": "Ba5LaO6", "space_group": "C2/m", "property": "Bader charges", "method": {"name": "r²SCAN, with Bader's analysis of the density", "program": "our DFT code", "known_error": "In our tests on over 100 crystals, our DFT code's and VASP's mean charges of an element differed by 0.01 e in the median, and by about 0.3 e at most, in perchlorates, where our DFT code's match a calculation with all the electrons."}, "notes": ["A Bader charge is not an oxidation state: in a salt it's usually smaller, and in an alloy it also counts how the atoms share the space.", "Our own script averages the atoms' charges, and gives any maximum of the density on a bond between two like atoms of a non-metal or metalloid to those atoms.", "Electrons between the atoms, as in an electride, count as an atom's unless the density has a maximum there."], "structure": {"cell": {"a": 6.696, "b": 11.609, "c": 6.677, "beta": 109.42}, "sites": [["Ba", "2a", 0, 0, 0], ["Ba", "4g", 0, 0.3332, 0], ["Ba", "4h", 0, 0.1669, 0.5], ["La", "2d", 0, 0.5, 0.5], ["O", "4i", 0.2747, 0, 0.7366], ["O", "8j", 0.229, 0.3484, 0.7311]], "relaxed_in": "r²SCAN", "starting_structure": "a guess, made by putting other elements into another crystal's structure, and relaxing or resizing it with learned potentials"}, "values": {"mean_charges_e": {"Ba": 1.37, "La": 1.98, "O": -1.48}, "mean_basin_volumes_Å3": {"Ba": 25.2, "La": 19.7, "O": 16.5}}, "ground_state": {"method": "r²SCAN", "program": "our DFT code", "energy_above_hull_meV_per_atom": 8, "magnetic_order": "none"}, "notes_on_the_results": {"notes": ["The remaining notes are on the crystal's structure and ground state.", "The ground state's Fermi level lies about 0.7 eV above a gap of about 2.4 eV, with 1 electron between them for every 12 atoms."]}, "run_times": {"this_property": ["Our DFT code, r²SCAN single point with Bader charges (12 atoms, 420 k-points): 15 s on 16 vCPUs (AMD EPYC)."]}}